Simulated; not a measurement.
{"series": "Ordered monolayers: R–C≡CH → RCC* + ½ H₂; bare Ag(111); 5.56 molecules per nm²", "what_changes": "the tail", "about": "These values are gathered from the members' own records, and the series may have further members that aren't given here. A pair of members is compared in the methods that have both. The methods disagree on it if two put it in opposite orders, each by more than any stated margin, and it's otherwise too close to tell if one is within that margin. Signs are counted likewise. A percentage is null where the mean size is within the margin. Agreement between methods doesn't show that they're right.", "quantities": [{"quantity": "the energy of the equation, per molecule, in eV", "methods_and_checks": ["Plane-wave PAW DFT in VASP 6.6.1, at 0 K with no vibrations. rev-vdW-DF2 relaxed the structures, and r²SCAN+rVV10, optB88-vdW and BEEF-vdW are single points on those. These calculations missed our marks against measured monolayers, as their changes of work function are off by 69 to 87%, mostly too negative, and their energies are unchecked. A second, harder search of 55 random layers found a packing over 0.1 eV lower for 3 of them, by up to 0.3 eV (16%). It moved their changes of work function, which depend strongly on the packing, by about 0.14 eV (12%) on average, and by up to 1.6 eV."], "members": [{"member": "R = butyl", "rev-vdW-DF2": -0.33, "r²SCAN+rVV10": -0.47, "optB88-vdW": -0.45, "BEEF-vdW": 0.06}, {"member": "R = octyl", "rev-vdW-DF2": -0.68, "r²SCAN+rVV10": -0.82, "optB88-vdW": -0.94, "BEEF-vdW": -0.24}, {"member": "R = dodecyl", "rev-vdW-DF2": -1.0, "r²SCAN+rVV10": -1.17, "optB88-vdW": -1.41, "BEEF-vdW": -0.42}, {"member": "R = octadecyl", "rev-vdW-DF2": -1.54, "r²SCAN+rVV10": -1.71, "optB88-vdW": -2.17, "BEEF-vdW": -0.79}], "agreement": {"margin": 0.1, "all methods": {"on_each_member's_sign": {"agree": 3, "disagree": 0, "too_close_to_tell": 1}, "on_each_pair's_order": {"agree": 6, "disagree": 0}}, "r²SCAN+rVV10 against rev-vdW-DF2": {"on_each_member's_sign": {"agree": 4, "disagree": 0}, "on_each_pair's_order": {"agree": 6, "disagree": 0}, "mean_difference": -0.155, "mean_absolute_difference_as_percent_of_the_mean_size": 17.5, "mean_absolute_difference_in_changes_between_members_as_percent_of_their_mean_size": 3.0}, "optB88-vdW against rev-vdW-DF2": {"on_each_member's_sign": {"agree": 4, "disagree": 0}, "on_each_pair's_order": {"agree": 6, "disagree": 0}, "mean_difference": -0.355, "mean_absolute_difference_as_percent_of_the_mean_size": 40.0, "mean_absolute_difference_in_changes_between_members_as_percent_of_their_mean_size": 42.5}, "BEEF-vdW against rev-vdW-DF2": {"on_each_member's_sign": {"agree": 3, "disagree": 0, "too_close_to_tell": 1}, "on_each_pair's_order": {"agree": 6, "disagree": 0}, "mean_difference": 0.54, "mean_absolute_difference_as_percent_of_the_mean_size": 60.8, "mean_absolute_difference_in_changes_between_members_as_percent_of_their_mean_size": 30.9}}}, {"quantity": "the change of work function, in eV", "methods_and_checks": ["Plane-wave PAW DFT in VASP 6.6.1, at 0 K with no vibrations. rev-vdW-DF2 relaxed the structures, and r²SCAN+rVV10, optB88-vdW and BEEF-vdW are single points on those. These calculations missed our marks against measured monolayers, as their changes of work function are off by 69 to 87%, mostly too negative, and their energies are unchecked. A second, harder search of 55 random layers found a packing over 0.1 eV lower for 3 of them, by up to 0.3 eV (16%). It moved their changes of work function, which depend strongly on the packing, by about 0.14 eV (12%) on average, and by up to 1.6 eV."], "members": [{"member": "R = butyl", "rev-vdW-DF2": -1.76, "r²SCAN+rVV10": -1.75, "optB88-vdW": -1.7, "BEEF-vdW": -1.54}, {"member": "R = octyl", "rev-vdW-DF2": -1.77, "r²SCAN+rVV10": -1.76, "optB88-vdW": -1.71, "BEEF-vdW": -1.55}, {"member": "R = dodecyl", "rev-vdW-DF2": -1.68, "r²SCAN+rVV10": -1.67, "optB88-vdW": -1.64, "BEEF-vdW": -1.47}, {"member": "R = octadecyl", "rev-vdW-DF2": -1.66, "r²SCAN+rVV10": -1.65, "optB88-vdW": -1.58, "BEEF-vdW": -1.45}], "agreement": {"margin": 0.3, "all methods": {"on_each_member's_sign": {"agree": 4, "disagree": 0}, "on_each_pair's_order": {"agree": 0, "disagree": 0, "too_close_to_tell": 6}}, "r²SCAN+rVV10 against rev-vdW-DF2": {"on_each_member's_sign": {"agree": 4, "disagree": 0}, "on_each_pair's_order": {"agree": 0, "disagree": 0, "too_close_to_tell": 6}, "mean_difference": 0.01, "mean_absolute_difference_as_percent_of_the_mean_size": 0.6, "mean_absolute_difference_in_changes_between_members_as_percent_of_their_mean_size": null}, "optB88-vdW against rev-vdW-DF2": {"on_each_member's_sign": {"agree": 4, "disagree": 0}, "on_each_pair's_order": {"agree": 0, "disagree": 0, "too_close_to_tell": 6}, "mean_difference": 0.06, "mean_absolute_difference_as_percent_of_the_mean_size": 3.5, "mean_absolute_difference_in_changes_between_members_as_percent_of_their_mean_size": null}, "BEEF-vdW against rev-vdW-DF2": {"on_each_member's_sign": {"agree": 4, "disagree": 0}, "on_each_pair's_order": {"agree": 0, "disagree": 0, "too_close_to_tell": 6}, "mean_difference": 0.215, "mean_absolute_difference_as_percent_of_the_mean_size": 12.5, "mean_absolute_difference_in_changes_between_members_as_percent_of_their_mean_size": null}}}]}